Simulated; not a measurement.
{"material": "P2₁/m HfSe₃(001) on I4/mcm RbN₃(001)", "family": "junctions of semiconductors and insulators", "design": {"substrate": "RbN3", "film": "HfSe3", "fit": 1}, "method": "One abrupt interface between two stoichiometric slabs in vacuum, at 0 K, with the film strained to the substrate. Indices are on the axes of each space group's standard setting. Each crystal was relaxed beforehand in r²SCAN+rVV10 in VASP. The learned potential PET-MAD ranked its faces and endings, and with D3 chose the arrangement, and but for magnetic metals and some other magnets set the film's thinning and inner displacements and each slab's far face, which DFT holds as they are. r²SCAN+rVV10 in our DFT code (PAW, 480 eV, dipole correction) relaxed up to 6 Å on each side of the interface, and the same atoms of each slab alone, for up to three pairs of endings. The values are those of the pair with the highest work of separation less the cost of its two cuts, which is the potential's less what the bare slabs gain in DFT. Band edges are those of the unstrained bulk crystals in HSE06, plus any spin–orbit shift from r²SCAN in VASP, lined up by the atoms' potentials in each slab's middle, and followed to the interface along any field there.", "check_against_measurements": {"summary": "The valence offsets were compared with published measurements on 103 pairs, whatever face was measured, and the conduction offsets on 40, many of them derived from measured gaps. They were 0.91 and 0.93 eV off (root mean square). Half of the valence offsets were within 0.38 eV, but 19 missed by over 1 eV, and the worst by 3.9 eV. Sorted afterwards, those with a face that is said to be made neutral by a partly filled plane, or with a warning of a field, did no better than predicting no change, and those with a gap of over 6 eV were about 1.2 eV off. The work and the dipole are unchecked. About a fifth of the library was added after this comparison: most of its magnets, ordered alloys and semimetals, every crystal of over 24 atoms, and those with Pr, Nd or a noble gas.", "properties": {"valence offset": {"bar": "missed, with a mean error in a change of 0.92 eV, against a bar of 0.35 and 1.76 for predicting no change", "least_change_taken_as_resolved": "0.95 eV"}, "conduction offset": {"bar": "missed, with a mean error in a change of 0.70 eV, against a bar of 0.35 and 1.42 for predicting no change", "least_change_taken_as_resolved": "0.95 eV"}}}, "warnings": ["Nothing tests how far the two crystals would react in time, or whether this interface could be grown. Other faces, endings or oxygen contents can give very different values."], "caution": "Some of these results are doubtful; see the notes after them.", "substrate": {"formula": "RbN3", "space_group": "I4/mcm", "lattice_lengths_A": [6.255, 6.255, 7.357], "face": "(001)", "cells_in_the_ending": 1, "outer_planes_before_relaxing": "Rb, N₆ at 1.8 Å (the cut goes through a plane of Rb₂, and leaves it partly filled, with Rb)", "on_the_relaxed_bare_face": "each element's outermost atom lies at a depth of 0.0 Å for Rb and 1.6 Å for N", "hse06_gap_eV": 5.56, "r2scan_rvv10_gap_without_spin_orbit_coupling_eV": 4.67, "spin_orbit_coupling_included": true, "bare_ionisation_energy_eV": 3.45, "bare_electron_affinity_eV": -2.11}, "film": {"formula": "HfSe3", "space_group": "P2_1/m", "lattice_lengths_A": [5.377, 3.723, 9.495], "face": "(001)", "cells_in_the_ending": 1, "outer_planes_before_relaxing": "Se₂, Hf at 1.6 Å, Se at 2.6 Å", "on_the_relaxed_bare_face": "each element's outermost atom lies at a depth of 0.0 Å for Se and 1.6 Å for Hf", "note": "The lattice lengths are the unstrained crystal's, and the bare levels the strained film's.", "hse06_gap_eV": 0.83, "r2scan_rvv10_gap_without_spin_orbit_coupling_eV": 0.45, "spin_orbit_coupling_included": true, "bare_ionisation_energy_eV": 5.63, "bare_electron_affinity_eV": 4.81}, "fit": "6 cells of HfSe₃(001) on 3 of RbN₃(001), with [1-10] along [010], in 117.4 Å² and 264 atoms; the film is strained by +2.3% and −4.5% in the plane and +0.9% along its normal", "values": {"valence_offset_eV": 0.15, "conduction_offset_eV": -4.58, "work_of_separation_J_per_m2": 0.19, "shortest_distance_across_A": 3.41, "interface_dipole_eV": 2.33, "alignment": "straddling (type I), with the lower conduction edge in HfSe₃ and the higher valence edge in HfSe₃"}, "standard_errors": {"work_of_separation_J_per_m2": 0.01, "valence_offset_eV": 0.48, "conduction_offset_eV": 0.48, "interface_dipole_eV": 1.28, "shortest_distance_across_A": 0.17}, "definitions": {"valence_offset_eV": "The film's valence edge less the substrate's.", "conduction_offset_eV": "The film's conduction edge less the substrate's.", "work_of_separation_J_per_m2": "The energy to part the interface into two relaxed slabs, with the film still strained.", "shortest_distance_across_A": "The shortest distance between an atom of the substrate and one of the film.", "interface_dipole_eV": "How far joining raises the film's levels against the substrate's, from where a common vacuum level puts them.", "standard_errors": "Rough allowances for tied endings, a field in a slab, charge in r²SCAN's bands or a semimetal's gap on the k-mesh. They aren't statistical, and leave out the method's own error."}, "search": ["the learned potential PET-MAD, with D3's dispersion, relaxed 32 placings of 2 pairs of endings, and has a work of separation of 0.29 J/m² for this one", "RbN₃ ends, before relaxing and in one cell of its face, in Rb, N₆ at 1.8 Å (the cut goes through a plane of Rb₂, and leaves it partly filled, with Rb)", "HfSe₃ ends, before relaxing and in one cell of its face, in Se₂, Hf at 1.6 Å, Se at 2.6 Å"], "other_endings": ["in the same DFT with RbN₃ ending in N₃, Rb₂ at 1.8 Å (the cut goes through a plane of N₆, and leaves it partly filled, with N₃), which ranks 0.01 J/m² behind: valence offset +1.12 eV, conduction offset −3.61 eV, dipole −0.23 eV and work of separation 0.17 J/m², with a bare ionisation energy of 6.98 eV for RbN₃ and Se–N nearest across (its joined cell's furthest atom, of N, moved 1.02 Å)", "another pair of endings ties with the first, in this ranking or in the potential's alone, so its values could have come first"], "bonding": "shortest distance across 3.41 Å (Se–Rb, the film's atom first); contacts within 1.17 times their covalent radii and 0.7 Å of both atoms' shortest: Se–Rb 6.0 per nm² at 3.41–3.97 Å", "structure": {"cell_A": [[6.255, 0.0, 0.0], [0.0, 18.765, 0.0], [0.0, 0.0, 60.48]], "symbols": "Rb N N N N N N Rb Rb N N N N N N Rb Rb N N N N N N Rb Rb N N N N N N Rb Rb N N N N N N Rb Rb N N N N N N Rb Rb N N N N N N Rb Rb N N N N N N Rb Rb N N N N N N Rb Rb N N N N N N Rb Rb N N N N N N Rb Rb N N N N N N Rb Rb N N N N N N Rb Rb N N N N N N Rb Rb N N N N N N Rb Se Se Hf Se Se Hf Se Se Se Se Hf Se Se Hf Se Se Se Se Hf Se Se Hf Se Se Se Se Hf Se Se Hf Se Se Se Se Hf Se Se Hf Se Se Se Se Hf Se Se Hf Se Se Se Se Hf Se Se Hf Se Se Se Se Hf Se Se Hf Se Se Se Se Hf Se Se Hf Se Se Se Se Hf Se Se Hf Se Se Se Se Hf Se Se Hf Se Se Se Se Hf Se Se Hf Se Se Se Se Hf Se Se Hf Se Se Se Se Hf Se Se Hf Se Se Se Se Hf Se Se Hf Se Se Se Se Hf Se Se Hf Se Se Se Se Hf Se Se Hf Se Se Se Se Hf Se Se Hf Se Se", "substrate_atoms": 120, "positions_from_the_learned_potential_A": [[0.0, 18.73, 7.04], [0.01, 3.11, 8.67], [3.13, 18.76, 8.67], [5.51, 4.01, 8.7], [0.77, 2.22, 8.64], [2.24, 5.49, 8.67], [4.03, 0.76, 8.66], [3.13, 3.13, 10.4], [0.0, 0.0, 10.62], [3.13, 0.0, 12.4], [0.0, 3.13, 12.4], [2.29, 0.84, 12.4], [3.96, 5.42, 12.4], [5.42, 2.29, 12.4], [0.84, 3.96, 12.4], [0.0, 0.0, 14.24], [3.13, 3.13, 14.24], [0.0, 3.13, 16.08], [3.13, 0.0, 16.08], [5.42, 3.96, 16.08], [0.84, 2.29, 16.08], [2.29, 5.42, 16.08], [3.96, 0.84, 16.08], [3.13, 3.13, 17.92], [0.0, 0.0, 17.92], [3.11, 18.76, 19.73], [6.23, 3.11, 19.71], [2.28, 0.83, 19.74], [3.95, 5.4, 19.73], [5.4, 2.29, 19.73], [0.82, 3.94, 19.69], [6.21, 18.76, 21.58], [3.07, 3.1, 21.87], [6.2, 3.06, 23.45], [2.98, 18.67, 23.43], [5.49, 4.0, 23.37], [0.64, 2.12, 23.52], [2.21, 5.5, 23.38], [3.88, 0.65, 23.3], [5.93, 18.56, 25.23], [0.0, 6.22, 7.04], [0.01, 9.37, 8.67], [3.13, 6.25, 8.67], [5.51, 10.26, 8.7], [0.77, 8.47, 8.64], [2.24, 11.74, 8.67], [4.03, 7.02, 8.66], [3.13, 9.38, 10.4], [0.0, 6.26, 10.62], [3.13, 6.26, 12.4], [0.0, 9.38, 12.4], [2.29, 7.09, 12.4], [3.96, 11.67, 12.4], [5.42, 8.55, 12.4], [0.84, 10.22, 12.4], [0.0, 6.26, 14.24], [3.13, 9.38, 14.24], [0.0, 9.38, 16.08], [3.13, 6.26, 16.08], [5.42, 10.22, 16.08], [0.84, 8.55, 16.08], [2.29, 11.67, 16.08], [3.96, 7.09, 16.08], [3.13, 9.38, 17.92], [0.0, 6.26, 17.92], [3.13, 6.25, 19.72], [0.02, 9.39, 19.71], [2.31, 7.09, 19.71], [3.97, 11.68, 19.73], [5.44, 8.56, 19.7], [0.85, 10.22, 19.73], [0.01, 6.24, 21.52], [3.17, 9.42, 21.82], [0.04, 9.41, 23.39], [3.11, 6.25, 23.32], [5.56, 10.32, 23.46], [0.77, 8.49, 23.31], [2.32, 11.79, 23.39], [4.01, 7.0, 23.25], [6.22, 6.32, 25.09], [0.0, 12.48, 7.04], [0.01, 15.62, 8.67], [3.13, 12.51, 8.67], [5.51, 16.52, 8.7], [0.77, 14.73, 8.64], [2.24, 18.0, 8.67], [4.03, 13.27, 8.66], [3.13, 15.64, 10.4], [0.0, 12.51, 10.62], [3.13, 12.51, 12.4], [0.0, 15.64, 12.4], [2.29, 13.35, 12.4], [3.96, 17.93, 12.4], [5.42, 14.8, 12.4], [0.84, 16.47, 12.4], [0.0, 12.51, 14.24], [3.13, 15.64, 14.24], [0.0, 15.64, 16.08], [3.13, 12.51, 16.08], [5.42, 16.47, 16.08], [0.84, 14.8, 16.08], [2.29, 17.93, 16.08], [3.96, 13.35, 16.08], [3.13, 15.64, 17.92], [0.0, 12.51, 17.92], [3.14, 12.51, 19.72], [6.24, 15.63, 19.73], [2.31, 13.34, 19.71], [3.94, 17.93, 19.71], [5.42, 14.8, 19.74], [0.82, 16.46, 19.72], [0.03, 12.51, 21.6], [3.1, 15.62, 21.83], [0.02, 15.58, 23.36], [3.22, 12.54, 23.45], [5.49, 16.45, 23.27], [0.8, 14.71, 23.44], [2.08, 17.92, 23.55], [4.13, 13.29, 23.49], [0.2, 12.55, 25.3], [1.97, 11.44, 53.42], [6.03, 13.26, 53.44], [6.09, 15.47, 51.84], [1.92, 13.9, 50.79], [5.05, 13.9, 49.86], [0.88, 12.34, 48.83], [0.91, 14.51, 47.21], [2.93, 13.3, 47.21], [5.0, 13.8, 43.92], [0.75, 12.58, 43.94], [0.8, 14.75, 42.32], [2.88, 13.18, 41.29], [6.01, 13.19, 40.35], [1.83, 11.62, 39.32], [1.87, 13.79, 37.71], [5.97, 15.71, 37.7], [5.96, 13.09, 34.42], [1.71, 11.86, 34.43], [1.75, 14.03, 32.81], [5.92, 15.59, 31.76], [0.71, 12.47, 30.86], [4.87, 14.04, 29.75], [2.8, 13.22, 28.22], [0.7, 14.84, 28.21], [4.06, 14.56, 53.42], [1.86, 16.39, 53.44], [1.92, 18.6, 51.84], [4.0, 17.03, 50.79], [0.88, 17.03, 49.86], [2.96, 15.47, 48.83], [3.0, 17.64, 47.21], [5.01, 16.43, 47.21], [0.83, 16.93, 43.92], [2.84, 15.71, 43.94], [2.88, 17.87, 42.32], [4.96, 16.31, 41.29], [1.84, 16.31, 40.35], [3.92, 14.75, 39.32], [3.95, 16.92, 37.71], [1.8, 0.07, 37.7], [1.79, 16.22, 34.42], [3.79, 14.99, 34.43], [3.84, 17.16, 32.81], [1.76, 18.72, 31.76], [2.8, 15.59, 30.86], [0.72, 17.16, 29.76], [4.88, 16.38, 28.23], [2.79, 17.98, 28.21], [1.97, 2.06, 53.42], [6.03, 3.88, 53.44], [6.09, 6.09, 51.84], [1.92, 4.52, 50.79], [5.05, 4.52, 49.86], [0.88, 2.96, 48.83], [0.91, 5.13, 47.21], [2.93, 3.92, 47.21], [5.0, 4.42, 43.92], [0.75, 3.2, 43.94], [0.8, 5.36, 42.32], [2.88, 3.8, 41.29], [6.01, 3.8, 40.35], [1.83, 2.24, 39.32], [1.87, 4.41, 37.71], [5.97, 6.33, 37.7], [5.96, 3.71, 34.42], [1.71, 2.48, 34.43], [1.75, 4.65, 32.81], [5.92, 6.21, 31.77], [0.72, 3.08, 30.87], [4.87, 4.64, 29.77], [2.8, 3.86, 28.23], [0.73, 5.43, 28.3], [6.14, 17.69, 53.42], [3.95, 0.75, 53.44], [4.0, 2.96, 51.84], [6.09, 1.39, 50.79], [2.96, 1.39, 49.86], [5.05, 18.59, 48.83], [5.08, 2.0, 47.21], [0.84, 0.79, 47.21], [2.92, 1.29, 43.92], [4.92, 0.07, 43.94], [4.97, 2.24, 42.32], [0.79, 0.67, 41.29], [3.92, 0.68, 40.35], [6.0, 17.88, 39.32], [6.04, 1.28, 37.71], [3.88, 3.2, 37.7], [3.87, 0.58, 34.42], [5.88, 18.12, 34.43], [5.92, 1.52, 32.81], [3.84, 3.09, 31.77], [4.88, 18.72, 30.86], [2.82, 1.54, 29.77], [0.72, 0.76, 28.3], [4.89, 2.33, 28.22], [4.06, 5.18, 53.42], [1.86, 7.01, 53.44], [1.92, 9.21, 51.84], [4.0, 7.65, 50.79], [0.88, 7.65, 49.86], [2.96, 6.08, 48.83], [3.0, 8.25, 47.21], [5.01, 7.04, 47.21], [0.83, 7.55, 43.92], [2.84, 6.33, 43.94], [2.88, 8.49, 42.32], [4.96, 6.93, 41.29], [1.84, 6.93, 40.35], [3.92, 5.37, 39.32], [3.95, 7.54, 37.71], [1.8, 9.45, 37.7], [1.79, 6.83, 34.42], [3.79, 5.61, 34.43], [3.84, 7.78, 32.81], [1.75, 9.34, 31.77], [2.8, 6.21, 30.87], [0.72, 7.78, 29.77], [4.86, 6.99, 28.28], [2.79, 8.57, 28.22], [6.14, 8.31, 53.42], [3.95, 10.13, 53.44], [4.0, 12.34, 51.84], [6.09, 10.77, 50.79], [2.96, 10.78, 49.86], [5.05, 9.21, 48.83], [5.08, 11.38, 47.21], [0.84, 10.17, 47.21], [2.92, 10.68, 43.92], [4.92, 9.45, 43.94], [4.97, 11.62, 42.32], [0.79, 10.05, 41.29], [3.92, 10.06, 40.35], [6.0, 8.49, 39.32], [6.04, 10.67, 37.71], [3.88, 12.58, 37.7], [3.87, 9.96, 34.42], [5.88, 8.74, 34.43], [5.92, 10.9, 32.81], [3.84, 12.47, 31.76], [4.88, 9.34, 30.87], [2.78, 10.89, 29.76], [0.7, 10.1, 28.22], [4.86, 11.69, 28.26]], "relaxed_positions_A": [[0.0, 18.73, 7.04], [0.01, 3.11, 8.67], [3.13, 18.76, 8.67], [5.51, 4.01, 8.7], [0.77, 2.22, 8.64], [2.24, 5.49, 8.67], [4.03, 0.76, 8.66], [3.13, 3.13, 10.4], [0.0, 0.0, 10.62], [3.13, 0.0, 12.4], [0.0, 3.13, 12.4], [2.29, 0.84, 12.4], [3.96, 5.42, 12.4], [5.42, 2.29, 12.4], [0.84, 3.96, 12.4], [0.0, 0.0, 14.24], [3.13, 3.13, 14.24], [0.0, 3.13, 16.08], [3.13, 0.0, 16.08], [5.42, 3.96, 16.08], [0.84, 2.29, 16.08], [2.29, 5.42, 16.08], [3.96, 0.84, 16.08], [3.13, 3.13, 17.92], [0.0, 0.0, 17.92], [3.11, 18.76, 19.75], [6.24, 3.11, 19.74], [2.29, 0.83, 19.76], [3.94, 5.4, 19.74], [5.39, 2.29, 19.76], [0.83, 3.93, 19.72], [6.23, 18.75, 21.53], [3.06, 3.1, 21.78], [6.21, 3.06, 23.41], [2.99, 18.67, 23.4], [5.48, 3.99, 23.33], [0.68, 2.14, 23.49], [2.22, 5.48, 23.36], [3.88, 0.66, 23.28], [5.98, 18.61, 25.15], [0.0, 6.22, 7.04], [0.01, 9.37, 8.67], [3.13, 6.25, 8.67], [5.51, 10.26, 8.7], [0.77, 8.47, 8.64], [2.24, 11.74, 8.67], [4.03, 7.02, 8.66], [3.13, 9.38, 10.4], [0.0, 6.26, 10.62], [3.13, 6.26, 12.4], [0.0, 9.38, 12.4], [2.29, 7.09, 12.4], [3.96, 11.67, 12.4], [5.42, 8.55, 12.4], [0.84, 10.22, 12.4], [0.0, 6.26, 14.24], [3.13, 9.38, 14.24], [0.0, 9.38, 16.08], [3.13, 6.26, 16.08], [5.42, 10.22, 16.08], [0.84, 8.55, 16.08], [2.29, 11.67, 16.08], [3.96, 7.09, 16.08], [3.13, 9.38, 17.92], [0.0, 6.26, 17.92], [3.13, 6.25, 19.74], [0.02, 9.39, 19.74], [2.31, 7.1, 19.73], [3.97, 11.68, 19.75], [5.43, 8.57, 19.72], [0.86, 10.21, 19.76], [0.0, 6.24, 21.47], [3.17, 9.41, 21.76], [0.02, 9.43, 23.38], [3.11, 6.25, 23.32], [5.53, 10.33, 23.47], [0.76, 8.52, 23.3], [2.33, 11.79, 23.37], [4.0, 7.01, 23.28], [6.21, 6.29, 25.0], [0.0, 12.48, 7.04], [0.01, 15.62, 8.67], [3.13, 12.51, 8.67], [5.51, 16.52, 8.7], [0.77, 14.73, 8.64], [2.24, 18.0, 8.67], [4.03, 13.27, 8.66], [3.13, 15.64, 10.4], [0.0, 12.51, 10.62], [3.13, 12.51, 12.4], [0.0, 15.64, 12.4], [2.29, 13.35, 12.4], [3.96, 17.93, 12.4], [5.42, 14.8, 12.4], [0.84, 16.47, 12.4], [0.0, 12.51, 14.24], [3.13, 15.64, 14.24], [0.0, 15.64, 16.08], [3.13, 12.51, 16.08], [5.42, 16.47, 16.08], [0.84, 14.8, 16.08], [2.29, 17.93, 16.08], [3.96, 13.35, 16.08], [3.13, 15.64, 17.92], [0.0, 12.51, 17.92], [3.14, 12.51, 19.75], [6.25, 15.63, 19.76], [2.31, 13.35, 19.75], [3.93, 17.92, 19.74], [5.41, 14.81, 19.77], [0.83, 16.46, 19.75], [0.02, 12.51, 21.55], [3.1, 15.62, 21.76], [0.01, 15.59, 23.37], [3.23, 12.55, 23.44], [5.46, 16.44, 23.3], [0.81, 14.73, 23.43], [2.1, 17.91, 23.52], [4.12, 13.31, 23.51], [0.2, 12.54, 25.23], [1.98, 11.44, 53.42], [6.04, 13.27, 53.44], [6.1, 15.48, 51.84], [1.93, 13.91, 50.79], [5.06, 13.91, 49.86], [0.88, 12.35, 48.82], [0.92, 14.52, 47.21], [2.93, 13.31, 47.21], [5.01, 13.81, 43.92], [0.76, 12.59, 43.94], [0.8, 14.75, 42.32], [2.89, 13.19, 41.29], [6.02, 13.19, 40.35], [1.84, 11.63, 39.32], [1.88, 13.8, 37.7], [5.97, 15.72, 37.7], [5.96, 13.09, 34.42], [1.72, 11.87, 34.43], [1.76, 14.04, 32.81], [5.93, 15.6, 31.77], [0.71, 12.48, 30.85], [4.88, 14.04, 29.79], [2.84, 13.17, 28.19], [0.67, 14.9, 28.21], [4.06, 14.57, 53.42], [1.87, 16.39, 53.44], [1.93, 18.6, 51.84], [4.01, 17.04, 50.79], [0.89, 17.04, 49.86], [2.97, 15.47, 48.82], [3.01, 17.64, 47.21], [5.02, 16.43, 47.21], [0.84, 16.94, 43.92], [2.85, 15.71, 43.94], [2.89, 17.88, 42.32], [4.97, 16.32, 41.29], [1.84, 16.32, 40.35], [3.92, 14.76, 39.32], [3.96, 16.93, 37.7], [1.8, 0.08, 37.7], [1.8, 16.22, 34.42], [3.8, 15.0, 34.43], [3.84, 17.17, 32.81], [1.76, 18.73, 31.78], [2.8, 15.6, 30.84], [0.72, 17.16, 29.8], [4.93, 16.32, 28.21], [2.76, 18.04, 28.19], [1.98, 2.06, 53.42], [6.04, 3.88, 53.44], [6.1, 6.09, 51.84], [1.93, 4.53, 50.79], [5.06, 4.53, 49.86], [0.88, 2.96, 48.82], [0.92, 5.13, 47.21], [2.93, 3.92, 47.21], [5.01, 4.43, 43.92], [0.76, 3.2, 43.94], [0.8, 5.37, 42.32], [2.89, 3.81, 41.29], [6.02, 3.81, 40.35], [1.84, 2.25, 39.32], [1.88, 4.42, 37.7], [5.97, 6.33, 37.7], [5.96, 3.71, 34.42], [1.72, 2.49, 34.43], [1.76, 4.66, 32.81], [5.93, 6.22, 31.78], [0.72, 3.09, 30.85], [4.88, 4.65, 29.8], [2.84, 3.78, 28.22], [0.69, 5.52, 28.27], [6.15, 17.7, 53.42], [3.95, 0.76, 53.44], [4.01, 2.97, 51.84], [6.1, 1.4, 50.79], [2.97, 1.4, 49.86], [5.05, 18.6, 48.82], [5.09, 2.01, 47.21], [0.85, 0.8, 47.21], [2.93, 1.3, 43.92], [4.93, 0.08, 43.94], [4.97, 2.24, 42.32], [0.8, 0.68, 41.29], [3.93, 0.68, 40.35], [6.01, 17.88, 39.32], [6.05, 1.29, 37.7], [3.89, 3.21, 37.7], [3.88, 0.58, 34.42], [5.89, 18.13, 34.43], [5.93, 1.53, 32.81], [3.85, 3.09, 31.78], [4.89, 18.73, 30.85], [2.82, 1.53, 29.8], [0.76, 0.69, 28.29], [4.85, 2.41, 28.19], [4.06, 5.19, 53.42], [1.87, 7.01, 53.44], [1.93, 9.22, 51.84], [4.01, 7.65, 50.79], [0.89, 7.65, 49.86], [2.97, 6.09, 48.82], [3.01, 8.26, 47.21], [5.02, 7.05, 47.21], [0.84, 7.56, 43.92], [2.85, 6.33, 43.94], [2.89, 8.5, 42.32], [4.97, 6.93, 41.29], [1.84, 6.94, 40.35], [3.92, 5.37, 39.32], [3.96, 7.54, 37.7], [1.8, 9.46, 37.7], [1.8, 6.84, 34.42], [3.8, 5.62, 34.43], [3.84, 7.78, 32.81], [1.76, 9.35, 31.78], [2.8, 6.22, 30.86], [0.72, 7.79, 29.8], [4.92, 6.91, 28.23], [2.76, 8.65, 28.23], [6.15, 8.32, 53.42], [3.95, 10.14, 53.44], [4.01, 12.35, 51.84], [6.1, 10.78, 50.79], [2.97, 10.78, 49.86], [5.05, 9.22, 48.82], [5.09, 11.39, 47.21], [0.85, 10.18, 47.21], [2.93, 10.68, 43.92], [4.93, 9.46, 43.94], [4.97, 11.63, 42.32], [0.8, 10.06, 41.29], [3.93, 10.07, 40.35], [6.01, 8.5, 39.32], [6.05, 10.67, 37.7], [3.89, 12.59, 37.7], [3.88, 9.97, 34.42], [5.89, 8.74, 34.43], [5.93, 10.91, 32.81], [3.84, 12.48, 31.77], [4.88, 9.35, 30.85], [2.79, 10.91, 29.79], [0.75, 10.03, 28.19], [4.84, 11.76, 28.25]], "largest_force_eV_per_A": 0.045}, "notes_on_the_results": {"warnings": ["RbN₃'s bare levels, and so the dipole, are those of its partly filled plane, and may be far from a real surface's. So may the line-up, where the crystals hardly bond.", "The joined cell has next to no gap in r²SCAN, so the offsets depend on how the states there are filled."]}, "run_times": ["structure search with the learned potential PET-MAD and D3 (264 atoms): 600 s on 16 vCPUs (Intel Xeon).", "r²SCAN+rVV10 potentials and edges of a bulk crystal in our DFT code, 2 runs (8 atoms): 6 to 7 s each on 16 vCPUs (AMD EPYC).", "HSE06 band edges of a bulk crystal in our DFT code, 2 runs (8 atoms): 7 to 15 s each on 16 vCPUs (AMD EPYC).", "r²SCAN+rVV10 relaxation of a slab in our DFT code, 3 runs (264 atoms): 1,272 to 4,003 s each on 60 vCPUs (Intel Xeon).", "r²SCAN+rVV10 single point of a slab in our DFT code, 2 runs (264 atoms): 412 to 519 s each on 60 vCPUs (AMD EPYC, Intel Xeon).", "r²SCAN+rVV10 relaxation of a slab in our DFT code, 3 runs (120 to 144 atoms): 167 to 795 s each on 16 vCPUs (Intel Xeon).", "r²SCAN+rVV10 single point of a slab in our DFT code, 3 runs (120 to 144 atoms): 68 to 276 s each on 16 vCPUs (Intel Xeon)."]}